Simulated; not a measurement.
{"series": "O replaced by 2 X (0.8 per nm², or 1/4 for each (1×1) cell of the unreconstructed face (a tetragonal cell, with twice the cubic one's area)), on bare tetragonal SrTiO₃(001), SrO-ended", "what_changes": "the halogen X", "about": "These values are gathered from the members' own records, and the series may have further members that aren't given here. A pair of members is compared in the methods that have both. The methods disagree on it if two put it in opposite orders, each by more than any stated margin, and it's otherwise too close to tell if one is within that margin. Signs are counted likewise. A percentage is null where the mean size is within the margin. Agreement between methods doesn't show that they're right.", "quantities": [{"quantity": "the mean energy of O(surface) + 2 HX(g) → 2 X(surface) + H₂O(g), in eV", "methods_and_checks": ["r²SCAN+rVV10, on the lowest structures that a search on learned potentials and DFT's relaxations found. A mean or a change counts from the starting surface. RPBE, rev-vdW-DF2 and HSE06 are single points on the r²SCAN+rVV10 structures and lattice, and of those only rev-vdW-DF2 has dispersion. The cell keeps the untreated lattice, so a modified layer can be strained. Energies have no zero-point, thermal or spin–orbit terms, and none is a barrier. These values haven't been checked against measurements."], "members": [{"member": "F", "note": "The added atoms lie on the surface, and break none of its back bonds.", "r²SCAN+rVV10": -2.74, "RPBE": -2.59, "rev-vdW-DF2": -2.58, "HSE06": -2.63}, {"member": "Cl", "note": "The added atoms lie on the surface, and break none of its back bonds.", "r²SCAN+rVV10": -3.62, "RPBE": -3.34, "rev-vdW-DF2": -3.36, "HSE06": -3.56}, {"member": "Br", "note": "The added atoms lie on the surface, and break none of its back bonds.", "r²SCAN+rVV10": -3.92, "RPBE": -3.57, "rev-vdW-DF2": -3.6, "HSE06": -3.83}], "agreement": {"margin": 0.03, "all methods": {"on_each_member's_sign": {"agree": 3, "disagree": 0}, "on_each_pair's_order": {"agree": 3, "disagree": 0}}, "RPBE against r²SCAN+rVV10": {"on_each_member's_sign": {"agree": 3, "disagree": 0}, "on_each_pair's_order": {"agree": 3, "disagree": 0}, "mean_difference": 0.26, "mean_absolute_difference_as_percent_of_the_mean_size": 7.6, "mean_absolute_difference_in_changes_between_members_as_percent_of_their_mean_size": 16.9}, "rev-vdW-DF2 against r²SCAN+rVV10": {"on_each_member's_sign": {"agree": 3, "disagree": 0}, "on_each_pair's_order": {"agree": 3, "disagree": 0}, "mean_difference": 0.247, "mean_absolute_difference_as_percent_of_the_mean_size": 7.2, "mean_absolute_difference_in_changes_between_members_as_percent_of_their_mean_size": 13.6}, "HSE06 against r²SCAN+rVV10": {"on_each_member's_sign": {"agree": 3, "disagree": 0}, "on_each_pair's_order": {"agree": 3, "disagree": 0}, "mean_difference": 0.0867, "mean_absolute_difference_as_percent_of_the_mean_size": 2.5, "mean_absolute_difference_in_changes_between_members_as_percent_of_their_mean_size": 4.2}}}, {"quantity": "the rise of the vacuum level over the slab's inside, in eV", "methods_and_checks": ["r²SCAN+rVV10, on the lowest structures that a search on learned potentials and DFT's relaxations found. A mean or a change counts from the starting surface. RPBE, rev-vdW-DF2 and HSE06 are single points on the r²SCAN+rVV10 structures and lattice, and of those only rev-vdW-DF2 has dispersion. The cell keeps the untreated lattice, so a modified layer can be strained. Energies have no zero-point, thermal or spin–orbit terms, and none is a barrier. These values haven't been checked against measurements."], "members": [{"member": "F", "r²SCAN+rVV10": 0.63, "RPBE": 0.61, "rev-vdW-DF2": 0.59, "HSE06": 0.66}, {"member": "Cl", "r²SCAN+rVV10": 1.6, "RPBE": 1.56, "rev-vdW-DF2": 1.52, "HSE06": 1.66}, {"member": "Br", "r²SCAN+rVV10": 1.86, "RPBE": 1.81, "rev-vdW-DF2": 1.76, "HSE06": 1.92}], "agreement": {"margin": 0.03, "all methods": {"on_each_member's_sign": {"agree": 3, "disagree": 0}, "on_each_pair's_order": {"agree": 3, "disagree": 0}}, "RPBE against r²SCAN+rVV10": {"on_each_member's_sign": {"agree": 3, "disagree": 0}, "on_each_pair's_order": {"agree": 3, "disagree": 0}, "mean_difference": -0.0367, "mean_absolute_difference_as_percent_of_the_mean_size": 2.7, "mean_absolute_difference_in_changes_between_members_as_percent_of_their_mean_size": 2.4}, "rev-vdW-DF2 against r²SCAN+rVV10": {"on_each_member's_sign": {"agree": 3, "disagree": 0}, "on_each_pair's_order": {"agree": 3, "disagree": 0}, "mean_difference": -0.0733, "mean_absolute_difference_as_percent_of_the_mean_size": 5.4, "mean_absolute_difference_in_changes_between_members_as_percent_of_their_mean_size": 4.9}, "HSE06 against r²SCAN+rVV10": {"on_each_member's_sign": {"agree": 3, "disagree": 0}, "on_each_pair's_order": {"agree": 3, "disagree": 0}, "mean_difference": 0.05, "mean_absolute_difference_as_percent_of_the_mean_size": 3.7, "mean_absolute_difference_in_changes_between_members_as_percent_of_their_mean_size": 2.4}}}, {"quantity": "the energy to take off SrX₂(g), in eV", "methods_and_checks": ["r²SCAN+rVV10. Each value is one local removal from the lowest structure that a search found, with ligands from within 5 Å. What stays behind was only relaxed, so a value is an upper bound, and can jump by several eV between members with the atom that was within reach and how well its hole heals. All the methods share those structures, so their agreement doesn't make such a jump a trend in etching. None has been checked against a measurement. RPBE, rev-vdW-DF2 and HSE06 are single points on the r²SCAN+rVV10 structures and lattice, and of those only rev-vdW-DF2 has dispersion. The cell keeps the untreated lattice, so a modified layer can be strained. Energies have no zero-point, thermal or spin–orbit terms, and none is a barrier."], "members": [{"member": "F", "note": "Bonds cut: 3 Sr–O, 3 Sr–F and 1 Ti–F. It had 1 of its 2 ligands, and took 1 from other atoms.", "r²SCAN+rVV10": 5.83, "RPBE": 3.98, "rev-vdW-DF2": 5.23, "HSE06": 4.91}, {"member": "Cl", "note": "Bonds cut: 5 Sr–O, 1 Ti–Cl and 5 Sr–Cl. It had 1 of its 2 ligands, and took 1 from other atoms.", "r²SCAN+rVV10": 6.13, "RPBE": 4.29, "rev-vdW-DF2": 5.63, "HSE06": 5.18}, {"member": "Br", "note": "Bonds cut: 4 Sr–O and 5 Sr–Br. It had 1 of its 2 ligands, and took 1 from other atoms.", "r²SCAN+rVV10": 6.19, "RPBE": 4.32, "rev-vdW-DF2": 5.68, "HSE06": 5.2}], "agreement": {"margin": 0.03, "all methods": {"on_each_member's_sign": {"agree": 3, "disagree": 0}, "on_each_pair's_order": {"agree": 2, "disagree": 0, "too_close_to_tell": 1}}, "RPBE against r²SCAN+rVV10": {"on_each_member's_sign": {"agree": 3, "disagree": 0}, "on_each_pair's_order": {"agree": 2, "disagree": 0, "too_close_to_tell": 1}, "mean_difference": -1.85, "mean_absolute_difference_as_percent_of_the_mean_size": 30.6, "mean_absolute_difference_in_changes_between_members_as_percent_of_their_mean_size": 8.3}, "rev-vdW-DF2 against r²SCAN+rVV10": {"on_each_member's_sign": {"agree": 3, "disagree": 0}, "on_each_pair's_order": {"agree": 3, "disagree": 0}, "mean_difference": -0.537, "mean_absolute_difference_as_percent_of_the_mean_size": 8.9, "mean_absolute_difference_in_changes_between_members_as_percent_of_their_mean_size": 27.8}, "HSE06 against r²SCAN+rVV10": {"on_each_member's_sign": {"agree": 3, "disagree": 0}, "on_each_pair's_order": {"agree": 2, "disagree": 0, "too_close_to_tell": 1}, "mean_difference": -0.953, "mean_absolute_difference_as_percent_of_the_mean_size": 15.8, "mean_absolute_difference_in_changes_between_members_as_percent_of_their_mean_size": 19.4}}}]}